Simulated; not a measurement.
{"series": "Thermal ALD on TiSi(210) from Ti(CH3)2Cp2", "what_changes": "the co-reactant", "about": "These values are gathered from the members' own records, and the series may have further members that aren't given here. A pair of members is compared in the methods that have both. The methods disagree on it if two put it in opposite orders, each by more than any stated margin, and it's otherwise too close to tell if one is within that margin. Signs are counted likewise. A percentage is null where the mean size is within the margin. Agreement between methods doesn't show that they're right.", "quantities": [{"quantity": "the lowest temperature at which the film grows, limited or not, in K", "methods_and_checks": ["Our own mean-field simulations of thermal ALD on one face of the film, every 25 °C from 50 to 650 °C, with rate constants from plane-wave DFT: rev-vdW-DF2's structures and vibrations, and each functional's single points. Doses are 10 Pa of the precursor for 2 s and 100 Pa of each co-reactant for 10 s. optB88-vdW is close kin to rev-vdW-DF2, and RPBE has no dispersion, which can give a molecule a false barrier to landing. The model has only the film's own surface and buries free carbon only where a quantity says so, so it can miss the decomposition that ends a real window. It assumes that by-products never return, so that an uphill cycle can run, that a dose of Si or B limits itself, and that just one layer of a compound film can react in a cycle, and mixes freely. It also assumes that H and a co-reactant's own species don't crowd the precursor's, though in DFT's layers they do. Many windows rest on that, so a note gives rev-vdW-DF2's value with shared crowding where it differs. Each cycle has its own list of steps, whose choice can change a carbon-bearing precursor's growth hundreds of times, and decide whether there is any. A full layer can jam, since a step's products need their whole size in it, which can give a false lack of growth. Growth can be very sensitive to those sizes: making one residue 7% smaller cut one cycle's a hundredfold, and giving fragments that differ only in H their own sizes, in place of one, moved some onsets by over 200 K, in several functionals alike. Growth counts as the film's where it's near its composition, the precursor doesn't go on depositing with its residues, and no one foreign solid stays favoured, with over one atom a nm² of its foreign elements on the face, through all the doses (in unlimited growth, the precursor's) of the last cycle, or of most of the last ones where they swing. One usually is after some dose, so a real film may be impure. Growth doesn't count as self-limited where a longer dose of the precursor, or of a co-reactant with Al or Zn, was found to raise the deposit steeply, to several layers. All four functionals put every checked deposition from a halide, a carbonyl or RuO4 too far uphill, by about half of its enthalpy's mean size, so a lack of growth, or etching, may be false even where they agree. This model missed our pass mark against published processes (70% of each outcome right, and temperatures within 50 K, better than guessing their median and 75% in order). So did an earlier version, whose cases guided its changes. It ran at its own doses, on flat faces, and is fitted to no case, but wasn't built blind to any. Growth counted, self-limited or not, at any temperature that the paper tried, unless one foreign solid stayed favoured. The figures are rev-vdW-DF2's. Its new cases are too few for a pass. Of 6 processes that grew the metal, it grew it in 3, but all of those are just old cases with one more dose. In 6 that grew an oxide or a nitride, it grew no metal, but nothing else either. For 7 precursors, its temperatures of decomposition were a mean 219 K from the published ones (42% of the absolute temperature; +162 K with its sign), or 120 K (23%; +40 K) if their carbon can become graphite, against 85 K for guessing their median. Many of the published ones are only upper bounds, and one is disputed. On the old cases, which are no test of the changes, it grew the metal in 19 of the 24 that did (RPBE in 4, and rev-vdW-DF2 in 2 if every adsorbate crowds every other), and wrongly in 3 of the 11 that didn't. It was off by 78 K (16%; +58 K) in 18 lowest reported temperatures of growth, against 47 K for guessing, and by 267 K (50%; +255 K) in 8 of decomposition, or 126 K (24%; +37 K) with graphite, against 86 K. Temperatures outside 50 to 650 °C count as those ends, and without graphite 9 of the 15 precursors didn't decompose below 650 °C. Most of the processes that grew the metal burn the ligands of Ru, Rh or Ir, and none confirms the model's growth from a chloride, or of a silicide or an aluminide. The model also missed our pass mark on published processes for Co, Cu, Ni, Pt, W and four nitrides, with no silicide or aluminide among them. They were listed beforehand, but the model was then changed after runs on closely related cycles, and a few weren't calculated. In rev-vdW-DF2 it grew the metal in 13 of 15 that did (7 if every adsorbate crowds every other, and 4 in RPBE), though two of those were only a Cu precursor's own decomposition. The count stayed at 13 until more of nitrogen's steps were added, which made it 14, but that came after these results had been seen, so the gain is no test. It grew the metal in just 2 of 12 more that had been set aside as poorer tests. It grew a conducting nitride in 2 of 10 that did, and only from 450 °C. Of 28 that gave an oxide, another nitride or nothing, it wrongly grew the conductor in 11 (4 with that crowding), and nothing in 14. With O₂ or O₃ as the only co-reactant, all 12 processes of Co, Cu, Ni and W really gave oxides, but it gave the metal in 7. It was off by a mean 122 K (23% of the absolute temperature; +89 K with its sign) in 11 lowest reported temperatures of growth, most of all on the nitrides, against 79 K for guessing their median. In 11 temperatures of decomposition, many only bounds and none on Cu or Ni, it was off by 264 K (51%; +264 K), or 135 K (26%; +84 K) with graphite, against 66 K. Those figures count as 650 °C the 2 that didn't grow below that, and the 7 that didn't decompose (1 with graphite)."], "members": [{"member": "Si2Cl6 and then H2", "note": "None up to 923 K in rev-vdW-DF2, optB88-vdW and RPBE. The cycles already deposit from 623 K in r²SCAN+rVV10 (solid SiC), and only the favouring of that solid keeps this from counting. How much of it would form wasn't calculated. Any metal from the precursor by itself grows at this compound face's rates, though it would soon cover the face, so such growth may be false. The precursor's carbon has no sink in the model's main runs, so any that stays shuts the face, and limits the growth by assumption. A lack of deposition by the precursor alone, or a window's upper end, is therefore no sign that it's stable. In the other limit, if its carbon can also become graphite with no barrier, which may be too easy, the precursor alone first goes on depositing at 325 °C in rev-vdW-DF2. Only bare C atoms and chains become graphite, so any other fragments can jam the face, and delay that by over 100 K. At 350 to 400 °C in rev-vdW-DF2; 400 to 425 °C in r²SCAN+rVV10; 375 to 400 °C in optB88-vdW the cycles don't settle, but swing, and their mean is given. Such swings need the model's uniform layer, and may not be real. Up to 400 °C the film is etched as TiCl4 in only some functionals (400 °C in optB88-vdW), so that may be their error. In rev-vdW-DF2 at 325 °C a dose converts or removes nearly all of the main solid in the one layer within reach, so with a deeper reach it might go on.", "r²SCAN+rVV10": 698.0}, {"member": "Si2H6", "note": "None up to 923 K in rev-vdW-DF2, r²SCAN+rVV10, optB88-vdW and RPBE. Any metal from the precursor by itself grows at this compound face's rates, though it would soon cover the face, so such growth may be false. The precursor's carbon has no sink in the model's main runs, so any that stays shuts the face, and limits the growth by assumption. A lack of deposition by the precursor alone, or a window's upper end, is therefore no sign that it's stable. In the other limit, if its carbon can also become graphite with no barrier, which may be too easy, the precursor alone first goes on depositing at 325 °C in rev-vdW-DF2. Only bare C atoms and chains become graphite, so any other fragments can jam the face, and delay that by over 100 K."}, {"member": "Si3H8", "note": "None up to 923 K in rev-vdW-DF2, r²SCAN+rVV10, optB88-vdW and RPBE. Any metal from the precursor by itself grows at this compound face's rates, though it would soon cover the face, so such growth may be false. The precursor's carbon has no sink in the model's main runs, so any that stays shuts the face, and limits the growth by assumption. A lack of deposition by the precursor alone, or a window's upper end, is therefore no sign that it's stable. In the other limit, if its carbon can also become graphite with no barrier, which may be too easy, the precursor alone first goes on depositing at 325 °C in rev-vdW-DF2. Only bare C atoms and chains become graphite, so any other fragments can jam the face, and delay that by over 100 K."}, {"member": "SiCl4 and then H2", "note": "None up to 923 K in rev-vdW-DF2, optB88-vdW and RPBE. The cycles already deposit from 698 K in rev-vdW-DF2 (solid TiC) and 598 K in r²SCAN+rVV10 (solid SiC), and only the favouring of that solid keeps this from counting. How much of it would form wasn't calculated. Any metal from the precursor by itself grows at this compound face's rates, though it would soon cover the face, so such growth may be false. The precursor's carbon has no sink in the model's main runs, so any that stays shuts the face, and limits the growth by assumption. A lack of deposition by the precursor alone, or a window's upper end, is therefore no sign that it's stable. In the other limit, if its carbon can also become graphite with no barrier, which may be too easy, the precursor alone first goes on depositing at 325 °C in rev-vdW-DF2. Only bare C atoms and chains become graphite, so any other fragments can jam the face, and delay that by over 100 K. At 350 to 400 °C in rev-vdW-DF2; 375 to 400 °C in r²SCAN+rVV10; 375 to 400 °C in optB88-vdW the cycles don't settle, but swing, and their mean is given. Such swings need the model's uniform layer, and may not be real.", "r²SCAN+rVV10": 748.0}, {"member": "SiH2Cl2", "note": "None up to 923 K in rev-vdW-DF2, r²SCAN+rVV10, optB88-vdW and RPBE. Any metal from the precursor by itself grows at this compound face's rates, though it would soon cover the face, so such growth may be false. The precursor's carbon has no sink in the model's main runs, so any that stays shuts the face, and limits the growth by assumption. A lack of deposition by the precursor alone, or a window's upper end, is therefore no sign that it's stable. In the other limit, if its carbon can also become graphite with no barrier, which may be too easy, the precursor alone first goes on depositing at 325 °C in rev-vdW-DF2. Only bare C atoms and chains become graphite, so any other fragments can jam the face, and delay that by over 100 K. At 400 °C in optB88-vdW the cycles don't settle, but swing, and their mean is given. Such swings need the model's uniform layer, and may not be real."}, {"member": "SiH2I2", "note": "None up to 923 K in rev-vdW-DF2, r²SCAN+rVV10, optB88-vdW and RPBE. Any metal from the precursor by itself grows at this compound face's rates, though it would soon cover the face, so such growth may be false. The precursor's carbon has no sink in the model's main runs, so any that stays shuts the face, and limits the growth by assumption. A lack of deposition by the precursor alone, or a window's upper end, is therefore no sign that it's stable. In the other limit, if its carbon can also become graphite with no barrier, which may be too easy, the precursor alone first goes on depositing at 325 °C in rev-vdW-DF2. Only bare C atoms and chains become graphite, so any other fragments can jam the face, and delay that by over 100 K. At 400 °C in optB88-vdW the cycles don't settle, but swing, and their mean is given. Such swings need the model's uniform layer, and may not be real."}, {"member": "SiH3CH3", "note": "None up to 923 K in rev-vdW-DF2, r²SCAN+rVV10, optB88-vdW and RPBE. Any metal from the precursor by itself grows at this compound face's rates, though it would soon cover the face, so such growth may be false. The precursor's carbon has no sink in the model's main runs, so any that stays shuts the face, and limits the growth by assumption. A lack of deposition by the precursor alone, or a window's upper end, is therefore no sign that it's stable. In the other limit, if its carbon can also become graphite with no barrier, which may be too easy, the precursor alone first goes on depositing at 325 °C in rev-vdW-DF2. Only bare C atoms and chains become graphite, so any other fragments can jam the face, and delay that by over 100 K."}, {"member": "SiH3Cl", "note": "None up to 923 K in rev-vdW-DF2, r²SCAN+rVV10, optB88-vdW and RPBE. Any metal from the precursor by itself grows at this compound face's rates, though it would soon cover the face, so such growth may be false. The precursor's carbon has no sink in the model's main runs, so any that stays shuts the face, and limits the growth by assumption. A lack of deposition by the precursor alone, or a window's upper end, is therefore no sign that it's stable. In the other limit, if its carbon can also become graphite with no barrier, which may be too easy, the precursor alone first goes on depositing at 325 °C in rev-vdW-DF2. Only bare C atoms and chains become graphite, so any other fragments can jam the face, and delay that by over 100 K."}, {"member": "SiH3N(CH3)2", "note": "None up to 923 K in rev-vdW-DF2, r²SCAN+rVV10, optB88-vdW and RPBE. Any metal from the precursor by itself grows at this compound face's rates, though it would soon cover the face, so such growth may be false. The precursor's carbon has no sink in the model's main runs, so any that stays shuts the face, and limits the growth by assumption. A lack of deposition by the precursor alone, or a window's upper end, is therefore no sign that it's stable. In the other limit, if its carbon can also become graphite with no barrier, which may be too easy, the precursor alone first goes on depositing at 325 °C in rev-vdW-DF2. Only bare C atoms and chains become graphite, so any other fragments can jam the face, and delay that by over 100 K."}, {"member": "SiH4", "note": "None up to 923 K in rev-vdW-DF2, r²SCAN+rVV10, optB88-vdW and RPBE. Any metal from the precursor by itself grows at this compound face's rates, though it would soon cover the face, so such growth may be false. The precursor's carbon has no sink in the model's main runs, so any that stays shuts the face, and limits the growth by assumption. A lack of deposition by the precursor alone, or a window's upper end, is therefore no sign that it's stable. In the other limit, if its carbon can also become graphite with no barrier, which may be too easy, the precursor alone first goes on depositing at 325 °C in rev-vdW-DF2. Only bare C atoms and chains become graphite, so any other fragments can jam the face, and delay that by over 100 K."}, {"member": "SiH4 and then H2", "note": "None up to 923 K in rev-vdW-DF2, r²SCAN+rVV10, optB88-vdW and RPBE. Any metal from the precursor by itself grows at this compound face's rates, though it would soon cover the face, so such growth may be false. The precursor's carbon has no sink in the model's main runs, so any that stays shuts the face, and limits the growth by assumption. A lack of deposition by the precursor alone, or a window's upper end, is therefore no sign that it's stable. In the other limit, if its carbon can also become graphite with no barrier, which may be too easy, the precursor alone first goes on depositing at 325 °C in rev-vdW-DF2. Only bare C atoms and chains become graphite, so any other fragments can jam the face, and delay that by over 100 K. At 350 to 400 °C in rev-vdW-DF2; 375 to 400 °C in r²SCAN+rVV10; 375 to 400 °C in optB88-vdW the cycles don't settle, but swing, and their mean is given. Such swings need the model's uniform layer, and may not be real."}, {"member": "SiHCl3 and then H2", "note": "None up to 923 K in rev-vdW-DF2, r²SCAN+rVV10, optB88-vdW and RPBE. The cycles already deposit from 598 K in r²SCAN+rVV10 (solid TiC), and only the favouring of that solid keeps this from counting. How much of it would form wasn't calculated. Any metal from the precursor by itself grows at this compound face's rates, though it would soon cover the face, so such growth may be false. The precursor's carbon has no sink in the model's main runs, so any that stays shuts the face, and limits the growth by assumption. A lack of deposition by the precursor alone, or a window's upper end, is therefore no sign that it's stable. In the other limit, if its carbon can also become graphite with no barrier, which may be too easy, the precursor alone first goes on depositing at 325 °C in rev-vdW-DF2. Only bare C atoms and chains become graphite, so any other fragments can jam the face, and delay that by over 100 K. At 375 to 400 °C in rev-vdW-DF2; 375 to 400 °C in r²SCAN+rVV10 the cycles don't settle, but swing, and their mean is given. Such swings need the model's uniform layer, and may not be real. Up to 400 °C the film is etched as TiCl4 in only some functionals (300 to 400 °C in rev-vdW-DF2; 275 to 400 °C in optB88-vdW; 350 to 400 °C in RPBE), so that may be their error."}]}, {"quantity": "the width of the film's window of self-limited growth up to 400 °C, in K (25 for each temperature in it)", "methods_and_checks": ["Our own mean-field simulations of thermal ALD on one face of the film, every 25 °C from 50 to 650 °C, with rate constants from plane-wave DFT: rev-vdW-DF2's structures and vibrations, and each functional's single points. Doses are 10 Pa of the precursor for 2 s and 100 Pa of each co-reactant for 10 s. optB88-vdW is close kin to rev-vdW-DF2, and RPBE has no dispersion, which can give a molecule a false barrier to landing. The model has only the film's own surface and buries free carbon only where a quantity says so, so it can miss the decomposition that ends a real window. It assumes that by-products never return, so that an uphill cycle can run, that a dose of Si or B limits itself, and that just one layer of a compound film can react in a cycle, and mixes freely. It also assumes that H and a co-reactant's own species don't crowd the precursor's, though in DFT's layers they do. Many windows rest on that, so a note gives rev-vdW-DF2's value with shared crowding where it differs. Each cycle has its own list of steps, whose choice can change a carbon-bearing precursor's growth hundreds of times, and decide whether there is any. A full layer can jam, since a step's products need their whole size in it, which can give a false lack of growth. Growth can be very sensitive to those sizes: making one residue 7% smaller cut one cycle's a hundredfold, and giving fragments that differ only in H their own sizes, in place of one, moved some onsets by over 200 K, in several functionals alike. Growth counts as the film's where it's near its composition, the precursor doesn't go on depositing with its residues, and no one foreign solid stays favoured, with over one atom a nm² of its foreign elements on the face, through all the doses (in unlimited growth, the precursor's) of the last cycle, or of most of the last ones where they swing. One usually is after some dose, so a real film may be impure. Growth doesn't count as self-limited where a longer dose of the precursor, or of a co-reactant with Al or Zn, was found to raise the deposit steeply, to several layers. All four functionals put every checked deposition from a halide, a carbonyl or RuO4 too far uphill, by about half of its enthalpy's mean size, so a lack of growth, or etching, may be false even where they agree. This model missed our pass mark against published processes (70% of each outcome right, and temperatures within 50 K, better than guessing their median and 75% in order). So did an earlier version, whose cases guided its changes. It ran at its own doses, on flat faces, and is fitted to no case, but wasn't built blind to any. Growth counted, self-limited or not, at any temperature that the paper tried, unless one foreign solid stayed favoured. The figures are rev-vdW-DF2's. Its new cases are too few for a pass. Of 6 processes that grew the metal, it grew it in 3, but all of those are just old cases with one more dose. In 6 that grew an oxide or a nitride, it grew no metal, but nothing else either. For 7 precursors, its temperatures of decomposition were a mean 219 K from the published ones (42% of the absolute temperature; +162 K with its sign), or 120 K (23%; +40 K) if their carbon can become graphite, against 85 K for guessing their median. Many of the published ones are only upper bounds, and one is disputed. On the old cases, which are no test of the changes, it grew the metal in 19 of the 24 that did (RPBE in 4, and rev-vdW-DF2 in 2 if every adsorbate crowds every other), and wrongly in 3 of the 11 that didn't. It was off by 78 K (16%; +58 K) in 18 lowest reported temperatures of growth, against 47 K for guessing, and by 267 K (50%; +255 K) in 8 of decomposition, or 126 K (24%; +37 K) with graphite, against 86 K. Temperatures outside 50 to 650 °C count as those ends, and without graphite 9 of the 15 precursors didn't decompose below 650 °C. Most of the processes that grew the metal burn the ligands of Ru, Rh or Ir, and none confirms the model's growth from a chloride, or of a silicide or an aluminide. The model also missed our pass mark on published processes for Co, Cu, Ni, Pt, W and four nitrides, with no silicide or aluminide among them. They were listed beforehand, but the model was then changed after runs on closely related cycles, and a few weren't calculated. In rev-vdW-DF2 it grew the metal in 13 of 15 that did (7 if every adsorbate crowds every other, and 4 in RPBE), though two of those were only a Cu precursor's own decomposition. The count stayed at 13 until more of nitrogen's steps were added, which made it 14, but that came after these results had been seen, so the gain is no test. It grew the metal in just 2 of 12 more that had been set aside as poorer tests. It grew a conducting nitride in 2 of 10 that did, and only from 450 °C. Of 28 that gave an oxide, another nitride or nothing, it wrongly grew the conductor in 11 (4 with that crowding), and nothing in 14. With O₂ or O₃ as the only co-reactant, all 12 processes of Co, Cu, Ni and W really gave oxides, but it gave the metal in 7. It was off by a mean 122 K (23% of the absolute temperature; +89 K with its sign) in 11 lowest reported temperatures of growth, most of all on the nitrides, against 79 K for guessing their median. In 11 temperatures of decomposition, many only bounds and none on Cu or Ni, it was off by 264 K (51%; +264 K), or 135 K (26%; +84 K) with graphite, against 66 K. Those figures count as 650 °C the 2 that didn't grow below that, and the 7 that didn't decompose (1 with graphite)."], "members": [{"member": "Si2Cl6 and then H2", "note": "Any metal from the precursor by itself grows at this compound face's rates, though it would soon cover the face, so such growth may be false. The precursor's carbon has no sink in the model's main runs, so any that stays shuts the face, and limits the growth by assumption. A lack of deposition by the precursor alone, or a window's upper end, is therefore no sign that it's stable. In the other limit, if its carbon can also become graphite with no barrier, which may be too easy, the precursor alone first goes on depositing at 325 °C in rev-vdW-DF2. Only bare C atoms and chains become graphite, so any other fragments can jam the face, and delay that by over 100 K. At 350 to 400 °C in rev-vdW-DF2; 400 to 425 °C in r²SCAN+rVV10; 375 to 400 °C in optB88-vdW the cycles don't settle, but swing, and their mean is given. Such swings need the model's uniform layer, and may not be real. Up to 400 °C the film is etched as TiCl4 in only some functionals (400 °C in optB88-vdW), so that may be their error. In rev-vdW-DF2 at 325 °C a dose converts or removes nearly all of the main solid in the one layer within reach, so with a deeper reach it might go on.", "rev-vdW-DF2": 0.0, "r²SCAN+rVV10": 0.0, "optB88-vdW": 0.0, "RPBE": 0.0}, {"member": "Si2H6", "note": "Any metal from the precursor by itself grows at this compound face's rates, though it would soon cover the face, so such growth may be false. The precursor's carbon has no sink in the model's main runs, so any that stays shuts the face, and limits the growth by assumption. A lack of deposition by the precursor alone, or a window's upper end, is therefore no sign that it's stable. In the other limit, if its carbon can also become graphite with no barrier, which may be too easy, the precursor alone first goes on depositing at 325 °C in rev-vdW-DF2. Only bare C atoms and chains become graphite, so any other fragments can jam the face, and delay that by over 100 K.", "rev-vdW-DF2": 0.0, "r²SCAN+rVV10": 0.0, "optB88-vdW": 0.0, "RPBE": 0.0}, {"member": "Si3H8", "note": "Any metal from the precursor by itself grows at this compound face's rates, though it would soon cover the face, so such growth may be false. The precursor's carbon has no sink in the model's main runs, so any that stays shuts the face, and limits the growth by assumption. A lack of deposition by the precursor alone, or a window's upper end, is therefore no sign that it's stable. In the other limit, if its carbon can also become graphite with no barrier, which may be too easy, the precursor alone first goes on depositing at 325 °C in rev-vdW-DF2. Only bare C atoms and chains become graphite, so any other fragments can jam the face, and delay that by over 100 K.", "rev-vdW-DF2": 0.0, "r²SCAN+rVV10": 0.0, "optB88-vdW": 0.0, "RPBE": 0.0}, {"member": "SiCl4 and then H2", "note": "Any metal from the precursor by itself grows at this compound face's rates, though it would soon cover the face, so such growth may be false. The precursor's carbon has no sink in the model's main runs, so any that stays shuts the face, and limits the growth by assumption. A lack of deposition by the precursor alone, or a window's upper end, is therefore no sign that it's stable. In the other limit, if its carbon can also become graphite with no barrier, which may be too easy, the precursor alone first goes on depositing at 325 °C in rev-vdW-DF2. Only bare C atoms and chains become graphite, so any other fragments can jam the face, and delay that by over 100 K. At 350 to 400 °C in rev-vdW-DF2; 375 to 400 °C in r²SCAN+rVV10; 375 to 400 °C in optB88-vdW the cycles don't settle, but swing, and their mean is given. Such swings need the model's uniform layer, and may not be real.", "rev-vdW-DF2": 0.0, "r²SCAN+rVV10": 0.0, "optB88-vdW": 0.0, "RPBE": 0.0}, {"member": "SiH2Cl2", "note": "Any metal from the precursor by itself grows at this compound face's rates, though it would soon cover the face, so such growth may be false. The precursor's carbon has no sink in the model's main runs, so any that stays shuts the face, and limits the growth by assumption. A lack of deposition by the precursor alone, or a window's upper end, is therefore no sign that it's stable. In the other limit, if its carbon can also become graphite with no barrier, which may be too easy, the precursor alone first goes on depositing at 325 °C in rev-vdW-DF2. Only bare C atoms and chains become graphite, so any other fragments can jam the face, and delay that by over 100 K. At 400 °C in optB88-vdW the cycles don't settle, but swing, and their mean is given. Such swings need the model's uniform layer, and may not be real.", "rev-vdW-DF2": 0.0, "r²SCAN+rVV10": 0.0, "optB88-vdW": 0.0, "RPBE": 0.0}, {"member": "SiH2I2", "note": "Any metal from the precursor by itself grows at this compound face's rates, though it would soon cover the face, so such growth may be false. The precursor's carbon has no sink in the model's main runs, so any that stays shuts the face, and limits the growth by assumption. A lack of deposition by the precursor alone, or a window's upper end, is therefore no sign that it's stable. In the other limit, if its carbon can also become graphite with no barrier, which may be too easy, the precursor alone first goes on depositing at 325 °C in rev-vdW-DF2. Only bare C atoms and chains become graphite, so any other fragments can jam the face, and delay that by over 100 K. At 400 °C in optB88-vdW the cycles don't settle, but swing, and their mean is given. Such swings need the model's uniform layer, and may not be real.", "rev-vdW-DF2": 0.0, "r²SCAN+rVV10": 0.0, "optB88-vdW": 0.0, "RPBE": 0.0}, {"member": "SiH3CH3", "note": "Any metal from the precursor by itself grows at this compound face's rates, though it would soon cover the face, so such growth may be false. The precursor's carbon has no sink in the model's main runs, so any that stays shuts the face, and limits the growth by assumption. A lack of deposition by the precursor alone, or a window's upper end, is therefore no sign that it's stable. In the other limit, if its carbon can also become graphite with no barrier, which may be too easy, the precursor alone first goes on depositing at 325 °C in rev-vdW-DF2. Only bare C atoms and chains become graphite, so any other fragments can jam the face, and delay that by over 100 K.", "rev-vdW-DF2": 0.0, "r²SCAN+rVV10": 0.0, "optB88-vdW": 0.0, "RPBE": 0.0}, {"member": "SiH3Cl", "note": "Any metal from the precursor by itself grows at this compound face's rates, though it would soon cover the face, so such growth may be false. The precursor's carbon has no sink in the model's main runs, so any that stays shuts the face, and limits the growth by assumption. A lack of deposition by the precursor alone, or a window's upper end, is therefore no sign that it's stable. In the other limit, if its carbon can also become graphite with no barrier, which may be too easy, the precursor alone first goes on depositing at 325 °C in rev-vdW-DF2. Only bare C atoms and chains become graphite, so any other fragments can jam the face, and delay that by over 100 K.", "rev-vdW-DF2": 0.0, "r²SCAN+rVV10": 0.0, "optB88-vdW": 0.0, "RPBE": 0.0}, {"member": "SiH3N(CH3)2", "note": "Any metal from the precursor by itself grows at this compound face's rates, though it would soon cover the face, so such growth may be false. The precursor's carbon has no sink in the model's main runs, so any that stays shuts the face, and limits the growth by assumption. A lack of deposition by the precursor alone, or a window's upper end, is therefore no sign that it's stable. In the other limit, if its carbon can also become graphite with no barrier, which may be too easy, the precursor alone first goes on depositing at 325 °C in rev-vdW-DF2. Only bare C atoms and chains become graphite, so any other fragments can jam the face, and delay that by over 100 K.", "rev-vdW-DF2": 0.0, "r²SCAN+rVV10": 0.0, "optB88-vdW": 0.0, "RPBE": 0.0}, {"member": "SiH4", "note": "Any metal from the precursor by itself grows at this compound face's rates, though it would soon cover the face, so such growth may be false. The precursor's carbon has no sink in the model's main runs, so any that stays shuts the face, and limits the growth by assumption. A lack of deposition by the precursor alone, or a window's upper end, is therefore no sign that it's stable. In the other limit, if its carbon can also become graphite with no barrier, which may be too easy, the precursor alone first goes on depositing at 325 °C in rev-vdW-DF2. Only bare C atoms and chains become graphite, so any other fragments can jam the face, and delay that by over 100 K.", "rev-vdW-DF2": 0.0, "r²SCAN+rVV10": 0.0, "optB88-vdW": 0.0, "RPBE": 0.0}, {"member": "SiH4 and then H2", "note": "Any metal from the precursor by itself grows at this compound face's rates, though it would soon cover the face, so such growth may be false. The precursor's carbon has no sink in the model's main runs, so any that stays shuts the face, and limits the growth by assumption. A lack of deposition by the precursor alone, or a window's upper end, is therefore no sign that it's stable. In the other limit, if its carbon can also become graphite with no barrier, which may be too easy, the precursor alone first goes on depositing at 325 °C in rev-vdW-DF2. Only bare C atoms and chains become graphite, so any other fragments can jam the face, and delay that by over 100 K. At 350 to 400 °C in rev-vdW-DF2; 375 to 400 °C in r²SCAN+rVV10; 375 to 400 °C in optB88-vdW the cycles don't settle, but swing, and their mean is given. Such swings need the model's uniform layer, and may not be real.", "rev-vdW-DF2": 0.0, "r²SCAN+rVV10": 0.0, "optB88-vdW": 0.0, "RPBE": 0.0}, {"member": "SiHCl3 and then H2", "note": "Any metal from the precursor by itself grows at this compound face's rates, though it would soon cover the face, so such growth may be false. The precursor's carbon has no sink in the model's main runs, so any that stays shuts the face, and limits the growth by assumption. A lack of deposition by the precursor alone, or a window's upper end, is therefore no sign that it's stable. In the other limit, if its carbon can also become graphite with no barrier, which may be too easy, the precursor alone first goes on depositing at 325 °C in rev-vdW-DF2. Only bare C atoms and chains become graphite, so any other fragments can jam the face, and delay that by over 100 K. At 375 to 400 °C in rev-vdW-DF2; 375 to 400 °C in r²SCAN+rVV10 the cycles don't settle, but swing, and their mean is given. Such swings need the model's uniform layer, and may not be real. Up to 400 °C the film is etched as TiCl4 in only some functionals (300 to 400 °C in rev-vdW-DF2; 275 to 400 °C in optB88-vdW; 350 to 400 °C in RPBE), so that may be their error.", "rev-vdW-DF2": 0.0, "r²SCAN+rVV10": 0.0, "optB88-vdW": 0.0, "RPBE": 0.0}], "agreement": {"margin": 25.0, "all methods but RPBE": {"on_each_member's_sign": {"agree": 0, "disagree": 0, "too_close_to_tell": 12}, "on_each_pair's_order": {"agree": 0, "disagree": 0, "too_close_to_tell": 66}}, "all methods": {"on_each_member's_sign": {"agree": 0, "disagree": 0, "too_close_to_tell": 12}, "on_each_pair's_order": {"agree": 0, "disagree": 0, "too_close_to_tell": 66}}, "r²SCAN+rVV10 against rev-vdW-DF2": {"on_each_member's_sign": {"agree": 0, "disagree": 0, "too_close_to_tell": 12}, "on_each_pair's_order": {"agree": 0, "disagree": 0, "too_close_to_tell": 66}, "mean_difference": 0.0, "mean_absolute_difference_as_percent_of_the_mean_size": null, "mean_absolute_difference_in_changes_between_members_as_percent_of_their_mean_size": null}, "optB88-vdW against rev-vdW-DF2": {"on_each_member's_sign": {"agree": 0, "disagree": 0, "too_close_to_tell": 12}, "on_each_pair's_order": {"agree": 0, "disagree": 0, "too_close_to_tell": 66}, "mean_difference": 0.0, "mean_absolute_difference_as_percent_of_the_mean_size": null, "mean_absolute_difference_in_changes_between_members_as_percent_of_their_mean_size": null}, "RPBE against rev-vdW-DF2": {"on_each_member's_sign": {"agree": 0, "disagree": 0, "too_close_to_tell": 12}, "on_each_pair's_order": {"agree": 0, "disagree": 0, "too_close_to_tell": 66}, "mean_difference": 0.0, "mean_absolute_difference_as_percent_of_the_mean_size": null, "mean_absolute_difference_in_changes_between_members_as_percent_of_their_mean_size": null}}}]}